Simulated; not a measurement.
{"formula": "RbBaBiO4", "space_group": "I4mm", "property": "Bader charges", "method": {"name": "r²SCAN, with Bader's analysis of the density", "program": "our DFT code", "known_error": "In our tests on over 100 crystals, our DFT code's and VASP's mean charges of an element differed by 0.01 e in the median, and by about 0.3 e at most, in perchlorates, where our DFT code's match a calculation with all the electrons."}, "notes": ["Sites are numbered by element in the order of the structure's list, and are given only where an element's atoms differ by 0.05 e or more.", "A Bader charge is not an oxidation state: in a salt it's usually smaller, and in an alloy it also counts how the atoms share the space.", "Our own script averages the atoms' charges, and gives any maximum of the density on a bond between two like atoms of a non-metal or metalloid to those atoms.", "The values leave out spin–orbit coupling.", "The remaining notes are on the crystal's structure and ground state.", "The gap in r²SCAN is typically 20 to 30% too narrow, by our tests."], "values": {"mean_charges_e": {"Rb": 0.83, "Ba": 1.6, "Bi": 2.54, "O": -1.24}, "charges_of_unlike_sites_e": {"O1": -1.21, "O2": -1.22, "O3": -1.27}, "mean_basin_volumes_Å3": {"Rb": 23.8, "Ba": 25.4, "Bi": 12.5, "O": 15.5}}, "structure": {"cell": {"a": 4.28, "c": 13.487}, "sites": [["Rb", "2a", 0, 0, 0], ["Ba", "2a", 0, 0, 0.2983], ["Bi", "2a", 0, 0, 0.6454], ["O", "2a", 0, 0, 0.4949], ["O", "2a", 0, 0, 0.7986], ["O", "4b", 0, 0.5, 0.1604]], "relaxed_in": "r²SCAN", "starting_structure": "a guess, made by putting other elements into another crystal's structure, and relaxing or resizing it with learned potentials"}, "ground_state": {"method": "r²SCAN", "program": "our DFT code", "energy_above_hull_meV_per_atom": 0, "magnetic_order": "none"}, "run_times": {"this_property": ["Our DFT code, r²SCAN single point with Bader charges (7 atoms, 288 k-points): 14 s on 4 vCPUs (Intel Xeon)."]}}